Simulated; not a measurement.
{"material": "P4/mmm Sr₂Nb₅O₉(001) on I-42d ZnSnP₂(100)", "family": "metals on semiconductors and insulators", "design": {"substrate": "ZnSnP2", "film": "Sr2Nb5O9", "fit": 1}, "method": "One abrupt interface between two stoichiometric slabs in vacuum, at 0 K, with the film strained to the substrate. Indices are on the axes of each space group's standard setting. Each crystal was relaxed beforehand in r²SCAN+rVV10 in VASP. The learned potential PET-MAD ranked its faces and endings, and with D3 chose the arrangement, and but for magnetic metals and some other magnets set the film's thinning and inner displacements and each slab's far face, which DFT holds as they are. r²SCAN+rVV10 in our DFT code (PAW, 480 eV, dipole correction) relaxed up to 6 Å on each side of the interface, and the same atoms of each slab alone, for up to three pairs of endings. The values are those of the pair with the highest work of separation less the cost of its two cuts, which is the potential's less what the bare slabs gain in DFT. Band edges are those of the unstrained bulk crystals in HSE06, plus any spin–orbit shift from r²SCAN in VASP, lined up by the atoms' potentials in each slab's middle, and followed to the interface along any field there.", "check_against_measurements": {"summary": "The barriers were compared with published measurements on 249 pairs, whatever face was measured and with a pair's two barriers related by its measured gap, and were 0.45 eV off for electrons and 0.53 for holes (root mean square), with the largest misses on wide gaps. Their differences between two substrates under one metal beat predicting none, though for electrons only narrowly without the gaps of over 5 eV, but those between two metals on one substrate didn't: they were 0.44 eV off against 0.38, though 70% of those measured at 0.2 eV or more had the right sign. The works were compared with those of 62 pairs, mostly from liquid drops on ceramics or glass and then raised by 28% (the median by which the solid metals' calculated surface energies exceed their liquids' measured surface tensions), and were 0.76 J/m² too high on average, most of all on nitrides, SiC and diamond, and their differences were worse than predicting none (1.04 against 0.54 J/m²). The dipole is unchecked. Where two metals' barriers were calculated to differ by 0.65 eV or more, the measured difference was typically a third of that, so a ranking of metals is the calculation's, and may not hold in real contacts. The 25 electron barriers that were calculated at 0.6 eV or less, with 1.5 eV or more for holes, were 0.5 eV too low on average. About a fifth of the library was added after this comparison: most of its magnets, ordered alloys and semimetals, every crystal of over 24 atoms, and those with Pr, Nd or a noble gas. Eleven electron barriers with those metals, seven of them Cr's, were then 0.77 eV off, or 0.43 without Cr on BN, which was 2.2 eV too low. Three more were stopped unfinished.", "properties": {"electron barrier": {"bar": "missed, with an error in a change of substrate of 0.63 eV, against a bar of 0.40 and 1.31 for predicting no change", "least_change_taken_as_resolved": "0.65 eV"}, "hole barrier": {"bar": "missed, with an error in a change of substrate of 0.80 eV, against a bar of 0.40 and 1.71 for predicting no change", "least_change_taken_as_resolved": "0.8 eV"}}, "failed": {"a barrier's change between two metals on one substrate": "an error of 0.44 eV, against a bar of 0.40 and 0.38 for predicting no change", "work of separation": "an error in a change of 1.04 J/m², against a bar of 0.45 and 0.54 for predicting no change"}}, "warnings": ["Nothing tests how far the two crystals would react in time, or whether this interface could be grown. Other faces, endings or oxygen contents can give very different values."], "caution": "Some of these results are doubtful; see the notes after them.", "substrate": {"formula": "ZnSnP2", "space_group": "I-42d", "lattice_lengths_A": [5.631, 5.631, 11.285], "face": "(100)", "cells_in_the_ending": 1, "outer_planes_before_relaxing": "P₂, Zn₂Sn₂ at 1.5 Å, P₄ at 2.9 Å (the cut goes through a plane of P₄, and leaves it partly filled, with P₂)", "on_the_relaxed_bare_face": "each element's outermost atom lies at a depth of 0.0 Å for P, 1.4 Å for Sn and 1.6 Å for Zn", "hse06_gap_eV": 1.72, "r2scan_rvv10_gap_without_spin_orbit_coupling_eV": 1.29, "spin_orbit_coupling_included": true, "bare_ionisation_energy_eV": 5.56, "bare_electron_affinity_eV": 3.84}, "film": {"formula": "Sr2Nb5O9", "space_group": "P4/mmm", "lattice_lengths_A": [4.14, 4.14, 12.001], "face": "(001)", "cells_in_the_ending": 1, "outer_planes_before_relaxing": "SrO, NbO₂ at 2.0 Å", "on_the_relaxed_bare_face": "each element's outermost atom lies at a depth of 0.0 Å for O, 0.1 Å for Sr and 2.0 Å for Nb", "note": "The lattice lengths are the unstrained crystal's, and the bare levels the strained film's.", "bare_work_function_eV": 2.38}, "fit": "4 cells of Sr₂Nb₅O₉(001) on 1 of ZnSnP₂(100), with [110] along [010], in 63.5 Å² and 128 atoms; the film is strained by −3.6% and −3.8% in the plane and +2.3% along its normal", "values": {"electron_barrier_eV": 0.92, "hole_barrier_eV": 0.79, "work_of_separation_J_per_m2": 1.07, "shortest_distance_across_A": 2.96, "interface_dipole_eV": -2.39}, "standard_errors": {}, "definitions": {"electron_barrier_eV": "The substrate's conduction edge less the Fermi level.", "hole_barrier_eV": "The Fermi level less the substrate's valence edge.", "work_of_separation_J_per_m2": "The energy to part the interface into two relaxed slabs, with the film still strained.", "shortest_distance_across_A": "The shortest distance between an atom of the substrate and one of the film.", "interface_dipole_eV": "How far joining raises the film's levels against the substrate's, from where a common vacuum level puts them."}, "search": ["the learned potential PET-MAD, with D3's dispersion, relaxed 32 placings of 2 pairs of endings, and has a work of separation of 1.09 J/m² for this one", "ZnSnP₂ ends, before relaxing and in one cell of its face, in P₂, Zn₂Sn₂ at 1.5 Å, P₄ at 2.9 Å (the cut goes through a plane of P₄, and leaves it partly filled, with P₂)", "Sr₂Nb₅O₉ ends, before relaxing and in one cell of its face, in SrO, NbO₂ at 2.0 Å"], "other_endings": ["in the same DFT with Sr₂Nb₅O₉ ending in NbO₂, Nb₂O at 2.1 Å, which ranks 0.20 J/m² behind: electron barrier 1.03 eV, hole barrier 0.68 eV, dipole −2.33 eV and work of separation 0.88 J/m², with a bare work function of 2.55 eV for Sr₂Nb₅O₉ and Nb–P nearest across (its joined cell's furthest atom, of P, moved 0.99 Å)"], "bonding": "shortest distance across 2.96 Å (Sr–P, the film's atom first); contacts within 1.17 times their covalent radii and 0.7 Å of both atoms' shortest: Sr–P 6.3 per nm² at 2.96–3.02 Å", "structure": {"cell_A": [[5.631, 0.0, 0.0], [0.0, 11.285, 0.0], [0.0, 0.0, 50.4]], "symbols": "P P Zn Zn Sn Sn P P P P Zn Zn Sn Sn P P P P Zn Zn Sn Sn P P P P Zn Zn Sn Sn P P P P Zn Zn Sn Sn P P P P Zn Zn Sn Sn P P P P Zn Zn Sn Sn P P P P Zn Zn Sn Sn P P O O Nb Nb Nb O Nb O O Sr O Nb O O O Sr O O Nb Nb Nb O Nb O O Sr O Nb O O O Sr O O Nb Nb Nb O Nb O O Sr O Nb O O O Sr O O Nb Nb Nb O Nb O O Sr O Nb O O O Sr", "substrate_atoms": 64, "positions_from_the_learned_potential_A": [[3.42, 9.41, 7.57], [1.91, 7.8, 7.59], [2.51, 6.19, 9.19], [0.53, 2.21, 9.46], [2.36, 0.15, 8.98], [5.53, 8.64, 9.02], [1.47, 4.25, 10.21], [4.26, 1.26, 10.39], [4.21, 7.05, 10.49], [1.33, 9.9, 10.69], [5.59, 11.28, 11.91], [2.81, 8.47, 11.84], [0.03, 5.6, 11.86], [2.88, 2.81, 11.82], [4.22, 9.87, 13.15], [1.53, 7.05, 13.27], [1.28, 1.41, 13.27], [4.22, 4.23, 13.39], [2.82, 5.64, 14.68], [0.0, 2.82, 14.68], [2.82, 11.28, 14.68], [0.0, 8.46, 14.68], [1.41, 4.23, 15.96], [4.35, 1.41, 16.08], [4.1, 7.05, 16.08], [1.41, 9.87, 16.21], [0.0, 0.0, 17.49], [2.82, 8.46, 17.49], [0.0, 5.64, 17.49], [2.82, 2.82, 17.49], [4.22, 9.87, 18.78], [1.53, 7.05, 18.9], [1.28, 1.41, 18.9], [4.22, 4.23, 19.02], [2.82, 5.64, 20.31], [0.0, 2.82, 20.31], [2.82, 0.0, 20.31], [0.0, 8.46, 20.31], [1.41, 4.23, 21.59], [4.35, 1.41, 21.72], [4.1, 7.05, 21.72], [1.41, 9.87, 21.84], [0.0, 0.0, 23.12], [2.82, 8.46, 23.12], [0.0, 5.64, 23.12], [2.82, 2.82, 23.12], [4.22, 9.87, 24.41], [1.55, 7.03, 24.54], [1.32, 1.38, 24.55], [4.25, 4.21, 24.63], [2.82, 5.55, 25.94], [0.05, 2.83, 25.95], [2.85, 11.26, 26.0], [5.57, 8.43, 25.9], [1.42, 4.22, 27.27], [4.37, 1.45, 27.35], [4.19, 6.92, 27.34], [1.33, 9.82, 27.5], [0.37, 0.41, 28.61], [2.33, 7.87, 28.31], [0.34, 5.9, 28.86], [2.92, 2.92, 28.85], [1.76, 1.19, 30.22], [4.34, 4.5, 30.19], [4.3, 4.02, 42.83], [4.3, 6.84, 42.83], [0.08, 5.43, 42.73], [4.3, 4.01, 40.73], [4.3, 6.83, 40.73], [2.89, 5.42, 40.54], [0.08, 5.42, 38.64], [4.3, 4.01, 38.52], [4.3, 6.83, 38.52], [2.89, 5.4, 36.68], [0.04, 5.56, 36.56], [0.12, 5.39, 34.59], [4.11, 4.27, 34.61], [4.57, 7.1, 34.46], [0.37, 5.49, 32.7], [2.92, 5.51, 32.57], [4.3, 9.66, 42.83], [4.3, 1.19, 42.83], [0.08, 11.07, 42.73], [4.3, 9.65, 40.73], [4.3, 1.18, 40.73], [2.89, 11.06, 40.54], [0.08, 11.06, 38.64], [4.3, 9.65, 38.52], [4.3, 1.19, 38.52], [2.87, 11.07, 36.66], [0.08, 11.16, 36.47], [0.08, 11.05, 34.44], [4.0, 9.92, 34.67], [4.54, 1.41, 34.28], [5.57, 10.59, 32.6], [2.98, 10.9, 32.45], [1.48, 6.84, 42.83], [1.49, 9.66, 42.83], [2.9, 8.25, 42.73], [1.49, 6.83, 40.73], [1.49, 9.65, 40.73], [0.08, 8.24, 40.54], [2.89, 8.24, 38.64], [1.49, 6.83, 38.52], [1.49, 9.65, 38.52], [0.06, 8.23, 36.66], [2.96, 8.21, 36.55], [2.91, 8.26, 34.57], [1.78, 6.62, 34.68], [1.25, 9.38, 34.66], [2.81, 8.29, 32.6], [0.22, 8.1, 32.48], [1.48, 1.2, 42.83], [1.49, 4.01, 42.83], [2.9, 2.61, 42.73], [1.49, 1.19, 40.73], [1.49, 4.01, 40.73], [0.08, 2.6, 40.54], [2.89, 2.6, 38.64], [1.49, 1.19, 38.52], [1.49, 4.01, 38.52], [0.04, 2.54, 36.66], [2.97, 2.49, 36.5], [2.91, 2.59, 34.46], [1.73, 0.92, 34.37], [1.24, 3.79, 34.8], [2.69, 3.03, 32.68], [0.19, 2.82, 32.24]], "relaxed_positions_A": [[3.42, 9.41, 7.57], [1.91, 7.8, 7.59], [2.51, 6.19, 9.19], [0.53, 2.21, 9.46], [2.36, 0.15, 8.98], [5.53, 8.64, 9.02], [1.47, 4.25, 10.21], [4.26, 1.26, 10.39], [4.21, 7.05, 10.49], [1.33, 9.9, 10.69], [5.59, 11.28, 11.91], [2.81, 8.47, 11.84], [0.03, 5.6, 11.86], [2.88, 2.81, 11.82], [4.22, 9.87, 13.15], [1.53, 7.05, 13.27], [1.28, 1.41, 13.27], [4.22, 4.23, 13.39], [2.82, 5.64, 14.68], [0.0, 2.82, 14.68], [2.82, 11.28, 14.68], [0.0, 8.46, 14.68], [1.41, 4.23, 15.96], [4.35, 1.41, 16.08], [4.1, 7.05, 16.08], [1.41, 9.87, 16.21], [0.0, 0.0, 17.49], [2.82, 8.46, 17.49], [0.0, 5.64, 17.49], [2.82, 2.82, 17.49], [4.22, 9.87, 18.78], [1.53, 7.05, 18.9], [1.28, 1.41, 18.9], [4.22, 4.23, 19.02], [2.82, 5.64, 20.31], [0.0, 2.82, 20.31], [2.82, 0.0, 20.31], [0.0, 8.46, 20.31], [1.41, 4.23, 21.59], [4.35, 1.41, 21.72], [4.1, 7.05, 21.72], [1.41, 9.87, 21.84], [0.0, 0.0, 23.12], [2.82, 8.46, 23.12], [0.0, 5.64, 23.12], [2.82, 2.82, 23.12], [4.22, 9.87, 24.41], [1.54, 7.04, 24.55], [1.32, 1.37, 24.55], [4.25, 4.2, 24.64], [2.83, 5.56, 25.92], [0.04, 2.81, 25.93], [2.85, 11.24, 26.0], [5.56, 8.44, 25.92], [1.44, 4.19, 27.22], [4.36, 1.44, 27.34], [4.17, 6.92, 27.34], [1.34, 9.79, 27.54], [0.38, 0.41, 28.58], [2.29, 7.81, 28.34], [0.33, 5.83, 28.81], [2.92, 2.91, 28.83], [1.71, 1.22, 30.23], [4.37, 4.45, 30.2], [4.31, 4.06, 42.87], [4.31, 6.88, 42.87], [0.09, 5.47, 42.76], [4.31, 4.05, 40.76], [4.32, 6.87, 40.76], [2.9, 5.46, 40.58], [0.09, 5.46, 38.68], [4.31, 4.05, 38.56], [4.31, 6.87, 38.55], [2.91, 5.44, 36.69], [0.06, 5.55, 36.58], [0.12, 5.43, 34.59], [4.11, 4.3, 34.62], [4.57, 7.12, 34.52], [0.35, 5.55, 32.7], [2.92, 5.52, 32.55], [4.31, 9.7, 42.87], [4.31, 1.23, 42.87], [0.09, 11.11, 42.76], [4.31, 9.69, 40.76], [4.32, 1.23, 40.76], [2.9, 11.1, 40.58], [0.09, 11.1, 38.68], [4.31, 9.69, 38.56], [4.31, 1.23, 38.55], [2.89, 11.11, 36.68], [0.09, 11.18, 36.51], [0.09, 11.09, 34.48], [4.05, 9.93, 34.7], [4.54, 1.45, 34.36], [5.59, 10.7, 32.63], [2.97, 10.97, 32.47], [1.49, 6.88, 42.87], [1.5, 9.7, 42.87], [2.91, 8.29, 42.76], [1.5, 6.87, 40.76], [1.5, 9.69, 40.76], [0.09, 8.28, 40.58], [2.9, 8.28, 38.68], [1.5, 6.87, 38.56], [1.5, 9.69, 38.55], [0.08, 8.27, 36.68], [2.95, 8.26, 36.58], [2.92, 8.29, 34.59], [1.77, 6.65, 34.7], [1.26, 9.44, 34.66], [2.84, 8.33, 32.64], [0.2, 8.19, 32.56], [1.49, 1.24, 42.87], [1.5, 4.06, 42.87], [2.91, 2.65, 42.76], [1.5, 1.23, 40.76], [1.5, 4.05, 40.76], [0.09, 2.64, 40.58], [2.9, 2.64, 38.68], [1.5, 1.23, 38.56], [1.5, 4.05, 38.55], [0.06, 2.6, 36.68], [2.96, 2.56, 36.53], [2.91, 2.63, 34.49], [1.73, 0.97, 34.42], [1.26, 3.82, 34.77], [2.75, 3.0, 32.68], [0.18, 2.81, 32.29]], "largest_force_eV_per_A": 0.07}, "notes_on_the_results": {"known_limit": "Against measurements of liquid metals on crystals with a gap, this method's works of separation did worse than predicting no change. They are those of ideal, clean faces, and can be many times the measured ones, above all on diamond, SiC and nitrides. Our DFT code often warns that a k-mesh, which is shifted off Γ, lacks the crystal's symmetry. For 107 bulk crystals with that warning, the HSE06 gaps were within 0.1 eV of VASP's. Its effect on the slabs is untested. ", "warnings": ["ZnSnP₂'s bare levels, and so the dipole, are those of its partly filled plane, and may be far from a real surface's. So may the line-up, where the crystals hardly bond."]}, "run_times": ["structure search with the learned potential PET-MAD and D3 (128 atoms): 250 s on 16 vCPUs (Intel Xeon).", "r²SCAN+rVV10 potentials and edges of a bulk crystal in our DFT code (8 atoms): 7 s on 16 vCPUs (AMD EPYC).", "HSE06 band edges of a bulk crystal in our DFT code (8 atoms): 9 s on 16 vCPUs (AMD EPYC).", "r²SCAN+rVV10 relaxation of a slab in our DFT code, 2 runs (64 to 128 atoms): 146 to 336 s each on 16 vCPUs (AMD EPYC, Intel Xeon).", "r²SCAN+rVV10 single point of a slab in our DFT code (128 atoms): 256 s on 60 vCPUs (Intel Xeon).", "r²SCAN+rVV10 single point of a slab in our DFT code (64 atoms): 89 s on 16 vCPUs (Intel Xeon).", "r²SCAN+rVV10 relaxation of a slab in our DFT code, 4 runs (64 to 128 atoms): 414 to 3,736 s each on 16 vCPUs (Intel Xeon).", "r²SCAN+rVV10 single point of a slab in our DFT code, 3 runs (64 to 128 atoms): 230 to 2,757 s each on 16 vCPUs (Intel Xeon)."]}